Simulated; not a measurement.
{"material": "Pnnm FeSe₂(010) on Ama2 Sr₂SnS₄(010)", "family": "junctions of semiconductors and insulators", "design": {"substrate": "Sr2SnS4", "film": "FeSe2", "fit": 1}, "method": "One abrupt interface between two stoichiometric slabs in vacuum, at 0 K, with the film strained to the substrate. Indices are on the axes of each space group's standard setting. Each crystal was relaxed beforehand in r²SCAN+rVV10 in VASP. The learned potential PET-MAD ranked its faces and endings, and with D3 chose the arrangement, and but for magnetic metals and some other magnets set the film's thinning and inner displacements and each slab's far face, which DFT holds as they are. r²SCAN+rVV10 in our DFT code (PAW, 480 eV, dipole correction) relaxed up to 6 Å on each side of the interface, and the same atoms of each slab alone, for up to three pairs of endings. The values are those of the pair with the highest work of separation less the cost of its two cuts, which is the potential's less what the bare slabs gain in DFT. Band edges are those of the unstrained bulk crystals in HSE06, plus any spin–orbit shift, lined up by the atoms' potentials in each slab's middle, and followed to the interface along any field there. The spin–orbit shifts of Sr₂SnS₄ and FeSe₂ are from r²SCAN in VASP.", "check_against_measurements": {"summary": "The valence offsets were compared with published measurements on 103 pairs, whatever face was measured, and the conduction offsets on 40, many of them derived from measured gaps. They were 0.91 and 0.93 eV off (root mean square). Half of the valence offsets were within 0.38 eV, but 19 missed by over 1 eV, and the worst by 3.9 eV. Sorted afterwards, those with a face that is said to be made neutral by a partly filled plane, or with a warning of a field, did no better than predicting no change, and those with a gap of over 6 eV were about 1.2 eV off. The work and the dipole are unchecked. About a fifth of the library was added after this comparison: most of its magnets, ordered alloys and semimetals, every crystal of over 24 atoms, and those with Pr, Nd or a noble gas.", "properties": {"valence offset": {"bar": "missed, with a mean error in a change of 0.92 eV, against a bar of 0.35 and 1.76 for predicting no change", "least_change_taken_as_resolved": "0.95 eV"}, "conduction offset": {"bar": "missed, with a mean error in a change of 0.70 eV, against a bar of 0.35 and 1.42 for predicting no change", "least_change_taken_as_resolved": "0.95 eV"}}}, "warnings": ["Nothing tests how far the two crystals would react in time, or whether this interface could be grown. Other faces, endings or oxygen contents can give very different values."], "caution": "Some of these results are doubtful; see the notes after them.", "substrate": {"formula": "Sr2SnS4", "space_group": "Ama2", "lattice_lengths_A": [9.994, 10.327, 7.275], "face": "(010)", "cells_in_the_ending": 1, "outer_planes_before_relaxing": "Sr, S₂ at 0.7 Å, Sr at 2.0 Å, SnS₂ at 2.3 Å (the cut goes through a plane of Sr₂, and leaves it partly filled, with Sr)", "on_the_relaxed_bare_face": "each element's outermost atom lies at a depth of 0.0 Å for Sr, 0.1 Å for S and 1.7 Å for Sn", "hse06_gap_eV": 3.58, "r2scan_rvv10_gap_without_spin_orbit_coupling_eV": 3.03, "spin_orbit_coupling_included": true, "bare_ionisation_energy_eV": 5.41, "bare_electron_affinity_eV": 1.83}, "film": {"formula": "FeSe2", "space_group": "Pnnm", "lattice_lengths_A": [4.77, 5.745, 3.572], "face": "(010)", "cells_in_the_ending": 1, "outer_planes_before_relaxing": "Se, Fe at 0.8 Å, Se at 1.5 Å, Se at 2.9 Å", "on_the_relaxed_bare_face": "each element's outermost atom lies at a depth of 0.0 Å for Se and 0.8 Å for Fe", "note": "The lattice lengths are the unstrained crystal's, and the bare levels the strained film's.", "hse06_gap_eV": 1.55, "r2scan_rvv10_gap_without_spin_orbit_coupling_eV": 0.79, "spin_orbit_coupling_included": true, "bare_ionisation_energy_eV": 5.48, "bare_electron_affinity_eV": 3.93}, "fit": "4 cells of FeSe₂(010) on 1 of Sr₂SnS₄(010), with [001] along [001], in 72.7 Å² and 152 atoms; the film is strained by +4.8% and +1.8% in the plane and −0.9% along its normal", "values": {"valence_offset_eV": 1.4, "conduction_offset_eV": -0.63, "work_of_separation_J_per_m2": 0.54, "shortest_distance_across_A": 2.35, "interface_dipole_eV": 1.47, "alignment": "straddling (type I), with the lower conduction edge in FeSe₂ and the higher valence edge in FeSe₂"}, "standard_errors": {}, "definitions": {"valence_offset_eV": "The film's valence edge less the substrate's.", "conduction_offset_eV": "The film's conduction edge less the substrate's.", "work_of_separation_J_per_m2": "The energy to part the interface into two relaxed slabs, with the film still strained.", "shortest_distance_across_A": "The shortest distance between an atom of the substrate and one of the film.", "interface_dipole_eV": "How far joining raises the film's levels against the substrate's, from where a common vacuum level puts them."}, "search": ["the learned potential PET-MAD, with D3's dispersion, relaxed 32 placings, and has a work of separation of 0.55 J/m² for this one", "Sr₂SnS₄ ends, before relaxing and in one cell of its face, in Sr, S₂ at 0.7 Å, Sr at 2.0 Å, SnS₂ at 2.3 Å (the cut goes through a plane of Sr₂, and leaves it partly filled, with Sr)", "FeSe₂ ends, before relaxing and in one cell of its face, in Se, Fe at 0.8 Å, Se at 1.5 Å, Se at 2.9 Å"], "other_endings": [], "bonding": "shortest distance across 2.35 Å (Fe–S, the film's atom first); contacts within 1.17 times their covalent radii and 0.7 Å of both atoms' shortest: Fe–S 2.8 per nm² at 2.35–2.46 Å, Se–Sr 4.1 per nm² at 2.81–3.64 Å", "structure": {"cell_A": [[7.275, 0.0, 0.0], [0.0, 9.994, 0.0], [0.0, 0.0, 56.0]], "symbols": "Sr S S Sr Sn S S S S Sn Sr S S Sr Sr S S Sr Sn S S S S Sn Sr S S Sr Sr S S Sr Sn S S S S Sn Sr S S Sr Sr S S Sr Sn S S S S Sn Sr S S Sr Se Fe Se Se Fe Se Se Fe Se Se Fe Se Se Fe Se Se Fe Se Se Fe Se Se Fe Se Se Fe Se Se Fe Se Se Fe Se Se Fe Se Se Fe Se Se Fe Se Se Fe Se Se Fe Se Se Fe Se Se Fe Se Se Fe Se Se Fe Se Se Fe Se Se Fe Se Se Fe Se Se Fe Se Se Fe Se Se Fe Se Se Fe Se Se Fe Se Se Fe Se Se Fe Se Se Fe Se Se Fe Se", "substrate_atoms": 56, "positions_from_the_learned_potential_A": [[0.21, 0.11, 6.69], [5.87, 2.49, 6.81], [1.17, 7.4, 6.74], [3.7, 7.24, 8.22], [4.1, 2.5, 8.39], [2.45, 0.71, 8.41], [2.7, 4.45, 8.44], [5.86, 9.2, 8.85], [5.97, 5.47, 9.15], [0.11, 7.33, 8.91], [0.35, 2.99, 9.33], [5.09, 2.35, 10.59], [1.84, 7.45, 10.59], [3.58, 9.96, 11.25], [3.78, 4.91, 11.34], [1.9, 2.5, 11.91], [4.98, 7.5, 11.99], [0.28, 7.5, 13.24], [0.2, 2.5, 13.58], [6.07, 0.55, 13.61], [6.07, 4.45, 13.61], [2.44, 9.45, 14.1], [2.44, 5.55, 14.1], [3.83, 7.5, 14.13], [3.92, 2.5, 14.47], [1.34, 2.5, 15.72], [5.54, 7.5, 15.8], [7.27, 0.0, 16.44], [7.27, 5.0, 16.44], [5.54, 2.5, 17.07], [1.34, 7.5, 17.16], [3.92, 7.5, 18.4], [3.83, 2.5, 18.74], [2.44, 0.55, 18.77], [2.44, 4.45, 18.77], [6.07, 9.45, 19.26], [6.07, 5.55, 19.26], [0.2, 7.5, 19.29], [0.28, 2.5, 19.63], [4.98, 2.5, 20.88], [1.9, 7.5, 20.97], [3.73, 9.95, 21.6], [3.52, 4.9, 21.64], [1.73, 2.39, 22.45], [4.94, 7.31, 22.47], [0.26, 8.12, 23.28], [7.19, 2.29, 24.08], [5.77, 0.41, 23.91], [5.71, 4.17, 24.09], [2.5, 9.5, 24.39], [2.03, 5.76, 24.09], [3.71, 7.45, 24.55], [3.61, 2.22, 25.03], [0.98, 2.15, 26.29], [4.88, 6.83, 26.54], [0.22, 5.27, 26.16], [0.65, 6.53, 49.31], [2.48, 5.28, 48.47], [0.66, 3.74, 47.92], [2.48, 6.27, 46.47], [0.66, 2.68, 45.75], [2.48, 4.1, 45.01], [0.66, 6.61, 43.64], [2.48, 5.18, 42.91], [0.66, 3.75, 42.17], [2.48, 6.24, 40.8], [0.66, 2.68, 40.06], [2.48, 4.11, 39.33], [0.66, 6.61, 37.95], [2.48, 5.18, 37.22], [0.66, 3.75, 36.48], [2.48, 6.24, 35.11], [0.66, 2.68, 34.37], [2.48, 4.11, 33.64], [0.67, 6.6, 32.27], [2.48, 5.17, 31.53], [0.66, 3.74, 30.78], [2.53, 6.26, 29.35], [0.63, 2.76, 28.66], [2.52, 4.14, 27.96], [0.65, 1.53, 49.31], [2.48, 0.28, 48.47], [0.66, 8.74, 47.92], [2.48, 1.27, 46.47], [0.66, 7.68, 45.75], [2.48, 9.1, 45.01], [0.66, 1.62, 43.64], [2.48, 0.18, 42.91], [0.66, 8.74, 42.17], [2.48, 1.25, 40.8], [0.66, 7.68, 40.06], [2.48, 9.11, 39.33], [0.66, 1.62, 37.95], [2.48, 0.18, 37.22], [0.66, 8.74, 36.48], [2.48, 1.25, 35.11], [0.66, 7.68, 34.37], [2.48, 9.11, 33.64], [0.66, 1.61, 32.25], [2.48, 0.18, 31.53], [0.67, 8.77, 30.82], [2.47, 1.23, 29.35], [0.69, 7.83, 28.81], [2.48, 9.05, 27.94], [4.29, 6.53, 49.31], [6.12, 5.28, 48.47], [4.29, 3.74, 47.92], [6.11, 6.27, 46.47], [4.3, 2.68, 45.75], [6.12, 4.1, 45.01], [4.3, 6.61, 43.64], [6.12, 5.18, 42.91], [4.3, 3.75, 42.17], [6.12, 6.24, 40.8], [4.3, 2.68, 40.06], [6.12, 4.11, 39.33], [4.3, 6.61, 37.95], [6.12, 5.18, 37.22], [4.3, 3.75, 36.48], [6.12, 6.24, 35.11], [4.3, 2.68, 34.37], [6.12, 4.11, 33.64], [4.3, 6.62, 32.25], [6.12, 5.18, 31.54], [4.28, 3.76, 30.86], [6.16, 6.27, 29.39], [4.23, 2.74, 28.87], [5.94, 3.92, 28.08], [4.29, 1.53, 49.31], [6.12, 0.28, 48.47], [4.29, 8.74, 47.92], [6.11, 1.27, 46.47], [4.3, 7.68, 45.75], [6.12, 9.1, 45.01], [4.3, 1.62, 43.64], [6.12, 0.18, 42.91], [4.3, 8.74, 42.17], [6.12, 1.25, 40.8], [4.3, 7.68, 40.06], [6.12, 9.11, 39.33], [4.3, 1.62, 37.95], [6.12, 0.18, 37.22], [4.3, 8.74, 36.48], [6.12, 1.25, 35.11], [4.3, 7.68, 34.37], [6.12, 9.11, 33.64], [4.3, 1.6, 32.28], [6.12, 0.17, 31.53], [4.31, 8.75, 30.78], [6.1, 1.2, 29.36], [4.37, 7.75, 28.65], [6.19, 9.17, 27.89]], "relaxed_positions_A": [[0.21, 0.11, 6.69], [5.87, 2.49, 6.81], [1.17, 7.4, 6.74], [3.7, 7.24, 8.22], [4.1, 2.5, 8.39], [2.45, 0.71, 8.41], [2.7, 4.45, 8.44], [5.86, 9.2, 8.85], [5.97, 5.47, 9.15], [0.11, 7.33, 8.91], [0.35, 2.99, 9.33], [5.09, 2.35, 10.59], [1.84, 7.45, 10.59], [3.58, 9.96, 11.25], [3.78, 4.91, 11.34], [1.9, 2.5, 11.91], [4.98, 7.5, 11.99], [0.28, 7.5, 13.24], [0.2, 2.5, 13.58], [6.07, 0.55, 13.61], [6.07, 4.45, 13.61], [2.44, 9.45, 14.1], [2.44, 5.55, 14.1], [3.83, 7.5, 14.13], [3.92, 2.5, 14.47], [1.34, 2.5, 15.72], [5.54, 7.5, 15.8], [7.27, 0.0, 16.44], [7.27, 5.0, 16.44], [5.54, 2.5, 17.07], [1.34, 7.5, 17.16], [3.92, 7.5, 18.4], [3.83, 2.5, 18.74], [2.44, 0.55, 18.77], [2.44, 4.45, 18.77], [6.07, 9.45, 19.26], [6.07, 5.55, 19.26], [0.2, 7.5, 19.29], [0.28, 2.5, 19.63], [4.98, 2.5, 20.88], [1.9, 7.5, 20.97], [3.72, 9.97, 21.61], [3.53, 4.91, 21.67], [1.76, 2.42, 22.47], [4.95, 7.34, 22.48], [0.27, 8.09, 23.33], [7.23, 2.31, 24.1], [5.8, 0.44, 23.89], [5.77, 4.21, 24.1], [2.52, 9.53, 24.38], [2.06, 5.77, 24.15], [3.73, 7.48, 24.57], [3.66, 2.27, 25.04], [1.01, 2.11, 26.31], [4.87, 6.81, 26.57], [0.27, 5.31, 26.28], [0.64, 6.52, 49.31], [2.47, 5.27, 48.47], [0.64, 3.74, 47.93], [2.46, 6.26, 46.47], [0.65, 2.67, 45.75], [2.47, 4.1, 45.02], [0.65, 6.6, 43.64], [2.47, 5.17, 42.91], [0.65, 3.74, 42.18], [2.47, 6.24, 40.8], [0.65, 2.67, 40.07], [2.47, 4.1, 39.33], [0.65, 6.6, 37.95], [2.47, 5.17, 37.22], [0.65, 3.74, 36.49], [2.47, 6.24, 35.11], [0.65, 2.67, 34.37], [2.47, 4.1, 33.64], [0.65, 6.59, 32.27], [2.46, 5.17, 31.52], [0.64, 3.74, 30.77], [2.5, 6.27, 29.36], [0.6, 2.73, 28.66], [2.51, 4.08, 27.98], [0.64, 1.52, 49.31], [2.47, 0.28, 48.47], [0.64, 8.73, 47.93], [2.46, 1.26, 46.47], [0.65, 7.67, 45.75], [2.47, 9.09, 45.02], [0.65, 1.61, 43.64], [2.47, 0.17, 42.91], [0.65, 8.74, 42.18], [2.47, 1.24, 40.8], [0.65, 7.67, 40.07], [2.47, 9.1, 39.33], [0.65, 1.61, 37.95], [2.47, 0.17, 37.22], [0.65, 8.74, 36.49], [2.47, 1.24, 35.11], [0.65, 7.67, 34.37], [2.47, 9.1, 33.64], [0.65, 1.6, 32.26], [2.47, 0.17, 31.52], [0.65, 8.77, 30.83], [2.42, 1.23, 29.36], [0.65, 7.81, 28.8], [2.44, 8.97, 27.93], [4.28, 6.52, 49.31], [6.1, 5.27, 48.47], [4.28, 3.74, 47.93], [6.1, 6.26, 46.47], [4.28, 2.67, 45.75], [6.1, 4.1, 45.02], [4.29, 6.6, 43.64], [6.1, 5.17, 42.91], [4.29, 3.74, 42.18], [6.1, 6.24, 40.8], [4.29, 2.67, 40.07], [6.11, 4.1, 39.33], [4.29, 6.6, 37.95], [6.1, 5.17, 37.22], [4.29, 3.74, 36.49], [6.1, 6.24, 35.11], [4.29, 2.67, 34.37], [6.11, 4.1, 33.64], [4.29, 6.6, 32.26], [6.12, 5.17, 31.52], [4.27, 3.76, 30.85], [6.14, 6.29, 29.39], [4.2, 2.7, 28.87], [5.9, 3.84, 28.02], [4.28, 1.52, 49.31], [6.1, 0.28, 48.47], [4.28, 8.73, 47.93], [6.1, 1.26, 46.47], [4.28, 7.67, 45.75], [6.1, 9.09, 45.02], [4.29, 1.61, 43.64], [6.1, 0.17, 42.91], [4.29, 8.74, 42.18], [6.1, 1.24, 40.8], [4.29, 7.67, 40.07], [6.11, 9.1, 39.33], [4.29, 1.61, 37.95], [6.1, 0.17, 37.22], [4.29, 8.74, 36.49], [6.1, 1.24, 35.11], [4.29, 7.67, 34.37], [6.11, 9.1, 33.64], [4.28, 1.58, 32.28], [6.1, 0.16, 31.54], [4.29, 8.75, 30.77], [6.1, 1.2, 29.38], [4.34, 7.75, 28.66], [6.15, 9.14, 27.92]], "largest_force_eV_per_A": 0.036}, "notes_on_the_results": {"warnings": ["Sr₂SnS₄'s bare levels, and so the dipole, are those of its partly filled plane, and may be far from a real surface's. So may the line-up, where the crystals hardly bond.", "Alone, the slab of FeSe₂ has states deep in its gap, as a face that isn't fully reconstructed does. Its bare levels, the dipole and the work may therefore be far from a real surface's, and so may the line-up where the crystals hardly bond.", "The comparison with measurements had no search of the whole zone, and took every spin–orbit shift from r²SCAN, so it doesn't test how the edges of FeSe₂ are found here."]}, "run_times": ["structure search with the learned potential PET-MAD and D3 (152 atoms): 350 s on 16 vCPUs (AMD EPYC).", "r²SCAN+rVV10 potentials and edges of a bulk crystal in our DFT code, 2 runs (6 to 14 atoms): 6 to 10 s each on 16 vCPUs (AMD EPYC).", "HSE06 band edges of a bulk crystal in our DFT code, 2 runs (6 to 14 atoms): 12 to 14 s each on 16 vCPUs (AMD EPYC).", "r²SCAN+rVV10 relaxation of a slab in our DFT code, 3 runs (56 to 152 atoms): 63 to 780 s each on 16 vCPUs (AMD EPYC, Intel Xeon).", "r²SCAN+rVV10 single point of a slab in our DFT code, 3 runs (56 to 152 atoms): 22 to 319 s each on 16 vCPUs (AMD EPYC).", "HSE06 band edges of Sr₂SnS₄, at listed points and over the zone, in our DFT code (14 atoms): 22 s on 16 vCPUs (AMD EPYC).", "HSE06 band edges of FeSe₂, at listed points and over the zone, in our DFT code (6 atoms): 11 s on 16 vCPUs (AMD EPYC)."]}